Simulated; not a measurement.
{"series": "Adsorption of AlCl3 on the Cl-ended (100) faces of Si and Ge, beyond DFT", "what_changes": "the share of Ge", "about": "These values are gathered from the members' own records, and the series may have further members that aren't given here. A pair of members is compared in the methods that have both. The methods disagree on it if two put it in opposite orders, each by more than any stated margin, and it's otherwise too close to tell if one is within that margin. Signs are counted likewise. A percentage is null where the mean size is within the margin. Agreement between methods doesn't show that they're right.", "quantities": [{"quantity": "adsorption energy, in eV", "methods_and_checks": ["Plane-wave PAW DFT, with one adsorbate in a periodic slab's cell. A learned potential proposed the poses, r²SCAN+rVV10 relaxed the best, and the other functionals took its lowest structure, which they relaxed again on metals and left as it was elsewhere, so another form may be lower in them. Each value is for the lowest structure found in which the adsorbate stays whole, counted from the clean slab and the free adsorbate, and is negative for binding. A member that reacted in every start, or in effect in its lowest structure, is missing. Reactions weren't searched for and no barrier was calculated, so a member with no remark on a lower product may be only metastable too. Members can also differ in their cell, as each one's coverage shows, and unlike surfaces in their slab's thickness and in how fully they're ended. The methods beyond DFT are single points on r²SCAN+rVV10's structures. The RPA takes the whole slab and PBEsol's orbitals, and rSE adds renormalised single excitations. A CCSD(T)-corrected value is RPA+rSE's on the slab, or failing that r²SCAN+rVV10's, plus CCSD(T)'s difference from it on a capped cluster."], "members": [{"member": "Si(100)-(2×1), with one Cl on each dimer atom", "note": "0.8 per nm²; Al bonded to the surface's Cl at 2.56 Å; counted from the monomer, though its vapour can be largely dimers; in r²SCAN+rVV10 its class is unchecked against measurements; in CCSD(T) its class is unchecked against measurements", "CCSD(T)-corrected": -0.46, "RPA+rSE": -0.48, "RPA": -0.35, "r²SCAN+rVV10": -0.48, "rev-vdW-DF2": -0.41, "RPBE-D3": -0.33, "HSE06-D3": -0.57, "ωB97M-V": -0.5}, {"member": "Si₀.₅Ge₀.₅(100)-(2×1), with one Cl on each dimer atom", "note": "0.8 per nm²; Al bonded to the surface's Cl at 2.36 Å; counted from the monomer, though its vapour can be largely dimers; in r²SCAN+rVV10 its class is unchecked against measurements; in RPA+rSE its class is unchecked against measurements", "RPA+rSE": -0.67, "RPA": -0.48, "r²SCAN+rVV10": -0.62, "rev-vdW-DF2": -0.55, "RPBE-D3": -0.41, "HSE06-D3": -0.7, "ωB97M-V": -0.66}, {"member": "Ge(100)-(2×1), with one Cl on each dimer atom", "note": "0.8 per nm²; Al bonded to the surface's Cl at 2.53 Å, reaching below the outermost atoms; counted from the monomer, though its vapour can be largely dimers; in r²SCAN+rVV10 its class is unchecked against measurements; in RPA+rSE its class is unchecked against measurements", "RPA+rSE": -1.0, "RPA": -0.67, "r²SCAN+rVV10": -0.83, "rev-vdW-DF2": -0.68, "RPBE-D3": -0.38, "HSE06-D3": -0.98, "ωB97M-V": -1.05}], "agreement": {"margin": 0.05, "all methods": {"on_each_member's_sign": {"agree": 3, "disagree": 0}, "on_each_pair's_order": {"agree": 1, "disagree": 0, "too_close_to_tell": 2}}, "RPA against RPA+rSE": {"on_each_member's_sign": {"agree": 3, "disagree": 0}, "on_each_pair's_order": {"agree": 3, "disagree": 0}, "mean_difference": 0.217, "mean_absolute_difference_as_percent_of_the_mean_size": 30.2, "mean_absolute_difference_in_changes_between_members_as_percent_of_their_mean_size": 38.5}, "r²SCAN+rVV10 against RPA+rSE": {"on_each_member's_sign": {"agree": 3, "disagree": 0}, "on_each_pair's_order": {"agree": 3, "disagree": 0}, "mean_difference": 0.0733, "mean_absolute_difference_as_percent_of_the_mean_size": 10.2, "mean_absolute_difference_in_changes_between_members_as_percent_of_their_mean_size": 32.7}, "rev-vdW-DF2 against RPA+rSE": {"on_each_member's_sign": {"agree": 3, "disagree": 0}, "on_each_pair's_order": {"agree": 3, "disagree": 0}, "mean_difference": 0.17, "mean_absolute_difference_as_percent_of_the_mean_size": 23.7, "mean_absolute_difference_in_changes_between_members_as_percent_of_their_mean_size": 48.1}, "RPBE-D3 against RPA+rSE": {"on_each_member's_sign": {"agree": 3, "disagree": 0}, "on_each_pair's_order": {"agree": 1, "disagree": 0, "too_close_to_tell": 2}, "mean_difference": 0.343, "mean_absolute_difference_as_percent_of_the_mean_size": 47.9, "mean_absolute_difference_in_changes_between_members_as_percent_of_their_mean_size": 90.4}, "HSE06-D3 against RPA+rSE": {"on_each_member's_sign": {"agree": 3, "disagree": 0}, "on_each_pair's_order": {"agree": 3, "disagree": 0}, "mean_difference": -0.0333, "mean_absolute_difference_as_percent_of_the_mean_size": 6.5, "mean_absolute_difference_in_changes_between_members_as_percent_of_their_mean_size": 21.2}, "ωB97M-V against RPA+rSE": {"on_each_member's_sign": {"agree": 3, "disagree": 0}, "on_each_pair's_order": {"agree": 3, "disagree": 0}, "mean_difference": -0.02, "mean_absolute_difference_as_percent_of_the_mean_size": 3.7, "mean_absolute_difference_in_changes_between_members_as_percent_of_their_mean_size": 11.5}}}]}